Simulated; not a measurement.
{"formula": "FrAsO2", "space_group": "Pbcm", "property": "orbital make-up of the electronic states", "method": {"name": "r²SCAN, with Löwdin's projections of the states", "program": "our DFT code", "known_error": "In our tests on 61 crystals, our DFT code and VASP agreed within 0.05 eV on a centre and 1 point on a share nine times in ten, but another choice of orbitals often changes a share by 10 to 60% of itself, and typically moves a centre by 0.1 eV, or by 0.3 for an early metal's d and 0.7 for a metal's p."}, "notes": ["Our DFT code projects the states on free atoms' orbitals, made orthogonal by Löwdin's method, and our own script averages over energy, so counts and shares are approximate.", "A shell's centre is the mean energy of the middle 80% of its filled states, over all its element's atoms, and its marks are the means around their 10% and 90% points. Its count includes its share of the bonds, so a formally empty shell has one too.", "What a shell has below the lowest energy that is counted, as in the 2s bands of N, O and F, is left out, so its count can be short.", "Energies are from the valence-band top, and states are counted down to −12 eV, or −17 for As 4s. A shell may have gaps between its marks, so its centre is a mean and needn't be a level. Weight in a distant band can pull a mark far out, and the centre too.", "The shares of the highest filled and the lowest empty state are means over any states that are degenerate with them. Those within 0.3 eV can differ, since a flatter band nearby can outweigh that state.", "The rest of the states lies in shells that aren't named, such as most elements' outer s, or in no orbital, as between the atoms. At the lowest empty state it is so large that the named shells are a poor description. Most metals' empty p shells aren't projected on, so their neighbours' counts and shares take in part of that weight.", "The values leave out spin–orbit coupling.", "The remaining notes are on the crystal's structure and ground state.", "Rough estimates, from structures that learned potentials relaxed, put some other structures of this formula higher, and DFT didn't calculate them.", "Nearly all the compounds of Fr from which the hull is built are copies of like elements' compounds, so a missing competing phase is likelier than usual.", "The gap in r²SCAN is typically 20 to 30% too narrow, by our tests."], "values": {"filled_shells": {"As 4s": {"electrons_per_atom": 1.3, "centre_eV": -6.87, "lower_mark_eV": -9.9, "upper_mark_eV": -0.2}, "As 4p": {"electrons_per_atom": 1.8, "centre_eV": -3.32, "lower_mark_eV": -6.2, "upper_mark_eV": -0.3}, "O 2p": {"electrons_per_atom": 5.0, "centre_eV": -2.39, "lower_mark_eV": -6.3, "upper_mark_eV": -0.3}}, "shares_within_0.3_eV_of_the_valence_band_top_percent": {"O 2p": 68, "As 4p": 14, "As 4s": 11, "the rest": 6}, "shares_within_0.3_eV_of_the_conduction_band_bottom_percent": {"As 4p": 48, "O 2p": 20, "As 4s": 2, "the rest": 30}, "shares_of_the_highest_filled_state_percent": {"O 2p": 68, "As 4p": 14, "As 4s": 13, "the rest": 4}, "shares_of_the_lowest_empty_state_percent": {"As 4p": 37, "O 2p": 13, "As 4s": 3, "the rest": 48}}, "structure": {"cell": {"a": 7.918, "b": 8.746, "c": 5.634}, "sites": [["Fr", "4d", 0.1514, 0.0991, 0.25], ["As", "4d", 0.3375, 0.6564, 0.25], ["O", "4c", 0.7787, 0.25, 0], ["O", "4d", 0.2356, 0.4872, 0.25]], "relaxed_in": "r²SCAN", "starting_structure": "a guess, made by putting other elements into another crystal's structure, with its cell estimated from like compounds, by learned potentials and a fit to DFT's volumes"}, "ground_state": {"method": "r²SCAN", "program": "our DFT code", "energy_above_hull_meV_per_atom": 7, "magnetic_order": "none"}, "run_times": {"this_property": ["Our DFT code, r²SCAN single point with density of states (16 atoms, 60 k-points, 490-point k-mesh for the density of states): 53 s on 16 vCPUs (Intel Xeon)."]}}